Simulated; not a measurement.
{"material": "F-43m NiMnSb(110) on Pmc2₁ ScAlN₂(010) [wurtzite (10-10)]", "family": "metals on semiconductors and insulators", "design": {"substrate": "ScAlN2", "film": "NiMnSb", "fit": 1}, "method": "One abrupt interface between two stoichiometric slabs in vacuum, at 0 K, with the film strained to the substrate. Indices are on the axes of each space group's standard setting. Each crystal was relaxed beforehand in r²SCAN+rVV10 in VASP. The learned potential PET-MAD ranked its faces and endings, and with D3 chose the arrangement, and but for magnetic metals and some other magnets set the film's thinning and inner displacements and each slab's far face, which DFT holds as they are. r²SCAN+rVV10 in our DFT code (PAW, 480 eV, dipole correction) relaxed up to 6 Å on each side of the interface, and the same atoms of each slab alone, for up to three pairs of endings. The values are those of the pair with the highest work of separation less the cost of its two cuts, which is the potential's less what the bare slabs gain in DFT. Band edges are those of the unstrained bulk crystals in HSE06, plus any spin–orbit shift from r²SCAN in VASP, lined up by the atoms' potentials in each slab's middle, and followed to the interface along any field there.", "check_against_measurements": {"summary": "The barriers were compared with published measurements on 249 pairs, whatever face was measured and with a pair's two barriers related by its measured gap, and were 0.45 eV off for electrons and 0.53 for holes (root mean square), with the largest misses on wide gaps. Their differences between two substrates under one metal beat predicting none, though for electrons only narrowly without the gaps of over 5 eV, but those between two metals on one substrate didn't: they were 0.44 eV off against 0.38, though 70% of those measured at 0.2 eV or more had the right sign. The works were compared with those of 62 pairs, mostly from liquid drops on ceramics or glass and then raised by 28% (the median by which the solid metals' calculated surface energies exceed their liquids' measured surface tensions), and were 0.76 J/m² too high on average, most of all on nitrides, SiC and diamond, and their differences were worse than predicting none (1.04 against 0.54 J/m²). The dipole is unchecked. Where two metals' barriers were calculated to differ by 0.65 eV or more, the measured difference was typically a third of that, so a ranking of metals is the calculation's, and may not hold in real contacts. The 25 electron barriers that were calculated at 0.6 eV or less, with 1.5 eV or more for holes, were 0.5 eV too low on average. About a fifth of the library was added after this comparison: most of its magnets, ordered alloys and semimetals, every crystal of over 24 atoms, and those with Pr, Nd or a noble gas. Eleven electron barriers with those metals, seven of them Cr's, were then 0.77 eV off, or 0.43 without Cr on BN, which was 2.2 eV too low. Three more were stopped unfinished.", "properties": {"electron barrier": {"bar": "missed, with an error in a change of substrate of 0.63 eV, against a bar of 0.40 and 1.31 for predicting no change", "least_change_taken_as_resolved": "0.65 eV"}, "hole barrier": {"bar": "missed, with an error in a change of substrate of 0.80 eV, against a bar of 0.40 and 1.71 for predicting no change", "least_change_taken_as_resolved": "0.8 eV"}}, "failed": {"a barrier's change between two metals on one substrate": "an error of 0.44 eV, against a bar of 0.40 and 0.38 for predicting no change", "work of separation": "an error in a change of 1.04 J/m², against a bar of 0.45 and 0.54 for predicting no change"}}, "known_limit": "Against measurements of liquid metals on crystals with a gap, this method's works of separation did worse than predicting no change. They are those of ideal, clean faces, and can be many times the measured ones, above all on diamond, SiC and nitrides.", "warnings": ["r²SCAN often makes a magnetic metal's moments too large, as it may NiMnSb's.", "Under this face, ScAlN₂'s ordered cell has planes with unlike shares of Sc and Al, where a random alloy's are alike. So its bare levels and the values belong to this ordering and ending, and needn't be the alloy's.", "ScAlN₂ is a small ordered cell, which stands for a crystal whose mixed atoms are usually disordered. Its gap and band edges may differ from a random one's by a few tenths of an eV.", "Nothing tests how far the two crystals would react in time, or whether this interface could be grown. Other faces, endings or oxygen contents can give very different values."], "substrate": {"formula": "ScAlN2", "space_group": "Pmc2_1", "lattice_lengths_A": [3.322, 5.916, 4.934], "face": "(010)", "cells_in_the_ending": 1, "outer_planes_before_relaxing": "ScN, AlN at 1.0 Å, AlN at 2.8 Å", "on_the_relaxed_bare_face": "each element's outermost atom lies at a depth of 0.0 Å for Sc, 0.0 Å for N and 0.9 Å for Al", "hse06_gap_eV": 4.21, "r2scan_rvv10_gap_without_spin_orbit_coupling_eV": 3.37, "spin_orbit_coupling_included": false, "bare_ionisation_energy_eV": 4.51, "bare_electron_affinity_eV": 0.3}, "film": {"formula": "NiMnSb", "space_group": "F-43m", "lattice_lengths_A": [5.867, 5.867, 5.867], "face": "(110)", "cells_in_the_ending": 1, "outer_planes_before_relaxing": "NiMnSb, NiMnSb at 2.1 Å", "on_the_relaxed_bare_face": "each element's outermost atom lies at a depth of 0.0 Å for Sb, 0.1 Å for Mn and 0.2 Å for Ni", "note": "The lattice lengths are the unstrained crystal's, and the bare levels the strained film's.", "bare_work_function_eV": 4.53}, "fit": "2 cells of NiMnSb(110) on 3 of ScAlN₂(010), with [001] along [10-1], in 49.2 Å² and 132 atoms; the film is strained by +3.0% and −1.9% in the plane and −0.6% along its normal", "values": {"electron_barrier_eV": 2.45, "hole_barrier_eV": 1.76, "work_of_separation_J_per_m2": 1.64, "shortest_distance_across_A": 1.98, "interface_dipole_eV": 1.78}, "standard_errors": {}, "definitions": {"electron_barrier_eV": "The substrate's conduction edge less the Fermi level.", "hole_barrier_eV": "The Fermi level less the substrate's valence edge.", "work_of_separation_J_per_m2": "The energy to part the interface into two relaxed slabs, with the film still strained.", "shortest_distance_across_A": "The shortest distance between an atom of the substrate and one of the film.", "interface_dipole_eV": "How far joining raises the film's levels against the substrate's, from where a common vacuum level puts them."}, "search": ["the learned potential PET-MAD, with D3's dispersion, relaxed 32 placings, and has a work of separation of 1.82 J/m² for this one", "ScAlN₂ ends, before relaxing and in one cell of its face, in ScN, AlN at 1.0 Å, AlN at 2.8 Å", "NiMnSb ends, before relaxing and in one cell of its face, in NiMnSb, NiMnSb at 2.1 Å", "ScAlN₂'s indices are on its ordered cell's axes, and its (010) is the (10-10) face of its parent wurtzite", "the potential has no spin, and was given Ti in place of Mn", "in the search, magnetic NiMnSb kept its bulk's structure throughout"], "other_endings": [], "bonding": "shortest distance across 1.98 Å (Mn–N, the film's atom first); contacts within 1.17 times their covalent radii and 0.7 Å of both atoms' shortest: Mn–N 2.0 per nm² at 1.98 Å, Ni–N 2.0 per nm² at 2.15 Å, Ni–Sc 4.1 per nm² at 2.69–2.73 Å, Mn–Sc 2.0 per nm² at 2.93 Å, Sb–Sc 6.1 per nm² at 2.98–3.22 Å", "magnetism": ["bulk NiMnSb is ferromagnetic, with 3.9 µB on Mn and 4.0 µB for each formula unit, which came lowest from 9 collinear starts in VASP's r²SCAN before it was relaxed, by 77 meV for each magnetic atom; longer and non-collinear orders weren't tried, and the real crystal's may differ", "in our DFT code's spheres, which differ from VASP's, its magnetic atoms nearest the interface have 3.5 to 3.8 µB on Mn, against 4.0 µB on Mn at the bare face; inside the slab they have 3.8 to 3.9 µB on Mn", "with spins started as in the bulk, the joined cell has 49.1 µB, and its parts 49.5"], "moments_of_the_structures_atoms_bohr_magnetons": [-0.0, 0.0, -0.0, -0.0, 0.0, 0.0, 0.0, -0.0, -0.0, -0.0, -0.0, -0.0, 0.0, -0.0, 0.0, -0.0, 0.0, -0.0, -0.0, -0.0, -0.0, -0.0, -0.0, 0.0, 0.0, -0.0, -0.0, -0.0, -0.0, 0.0, -0.0, -0.01, -0.0, 0.0, -0.0, -0.0, 0.0, -0.0, 0.0, -0.0, -0.0, -0.0, 0.0, -0.0, 0.0, -0.0, 0.0, -0.0, 0.0, -0.0, -0.0, -0.0, -0.0, 0.0, -0.0, -0.0, -0.0, -0.0, -0.0, -0.0, -0.0, 0.0, -0.0, -0.0, -0.0, 0.0, -0.0, -0.0, 0.0, 0.0, 0.0, -0.0, -0.0, -0.0, -0.0, -0.0, 0.0, -0.0, 0.0, -0.0, -0.0, -0.0, -0.0, -0.0, -0.0, 0.0, 0.0, 0.0, -0.0, -0.0, -0.0, -0.0, -0.0, 0.0, -0.0, 0.0, 4.03, 0.13, -0.1, 3.86, 0.18, -0.04, 3.85, 0.21, -0.06, 3.86, 0.22, -0.06, 3.85, 0.1, -0.04, 3.51, 0.05, -0.08, 4.03, 0.12, -0.1, 3.86, 0.18, -0.04, 3.86, 0.21, -0.06, 3.8, 0.21, -0.06, 3.83, 0.22, -0.04, 3.75, 0.28, -0.08], "structure": {"cell_A": [[3.322, 4.934, 0.0], [-6.643, 4.934, 0.0], [0.0, 0.0, 48.0]], "symbols": "Sc N Al N N Al N Sc Sc N Al N N Al N Sc Sc N Al N N Al N Sc Sc N Al N N Al N Sc Sc N Al N N Al N Sc Sc N Al N N Al N Sc Sc N Al N N Al N Sc Sc N Al N N Al N Sc Sc N Al N N Al N Sc Sc N Al N N Al N Sc Sc N Al N N Al N Sc Sc N Al N N Al N Sc Mn Ni Sb Mn Ni Sb Mn Ni Sb Mn Ni Sb Mn Ni Sb Mn Ni Sb Mn Ni Sb Mn Ni Sb Mn Ni Sb Mn Ni Sb Mn Ni Sb Mn Ni Sb", "substrate_atoms": 96, "positions_from_the_learned_potential_A": [[-3.33, 4.9, 6.98], [-3.33, 7.8, 7.01], [-1.67, 7.37, 7.85], [-1.67, 5.45, 7.99], [-1.67, 7.9, 9.66], [-4.99, 4.84, 9.78], [-3.33, 5.24, 10.69], [-3.33, 7.41, 10.73], [-3.32, 4.94, 12.8], [-3.32, 7.71, 12.85], [-1.66, 7.31, 13.78], [-1.66, 5.43, 13.9], [-1.66, 7.9, 15.55], [-4.98, 4.84, 15.67], [-3.32, 5.24, 16.59], [-3.32, 7.4, 16.64], [-3.32, 4.94, 18.72], [-3.32, 7.71, 18.77], [-1.66, 7.31, 19.69], [-1.66, 5.43, 19.81], [-1.66, 7.9, 21.46], [-4.98, 4.84, 21.58], [-3.32, 5.24, 22.51], [-3.32, 7.4, 22.56], [-3.32, 4.96, 24.64], [-3.36, 7.68, 24.67], [-1.65, 7.31, 25.51], [-1.6, 5.45, 25.67], [-1.72, 7.87, 27.26], [-5.08, 4.78, 27.45], [-3.31, 5.08, 28.11], [-3.35, 7.12, 28.2], [-3.33, 9.84, 6.98], [-0.01, 2.86, 7.01], [-4.99, 7.37, 7.85], [-4.99, 5.45, 7.99], [1.66, 2.97, 9.66], [1.66, 4.84, 9.78], [-0.0, 0.31, 10.69], [-0.0, 2.47, 10.73], [-0.0, 0.0, 12.8], [-0.0, 2.77, 12.85], [-4.98, 7.31, 13.78], [-4.98, 5.43, 13.9], [1.66, 2.96, 15.55], [1.66, 4.84, 15.67], [-0.0, 0.31, 16.59], [-0.0, 2.47, 16.64], [-0.0, 0.0, 18.72], [-0.0, 2.77, 18.77], [-4.98, 7.31, 19.69], [-4.98, 5.43, 19.81], [1.66, 2.96, 21.46], [1.66, 4.84, 21.58], [-0.0, 0.31, 22.51], [-0.0, 2.47, 22.56], [3.27, 4.93, 24.63], [-0.0, 2.78, 24.65], [-5.03, 7.31, 25.57], [-5.05, 5.44, 25.7], [1.59, 2.96, 27.36], [1.61, 4.84, 27.62], [-0.08, 0.16, 28.62], [0.02, 2.34, 28.46], [-0.01, 4.9, 6.98], [-3.33, 2.86, 7.01], [-1.67, 2.43, 7.85], [1.65, 5.45, 7.99], [-1.67, 2.97, 9.66], [-1.67, 4.84, 9.78], [-0.0, 5.24, 10.69], [-3.33, 2.47, 10.73], [-0.0, 4.94, 12.8], [-3.32, 2.77, 12.85], [-1.66, 2.38, 13.78], [1.66, 5.43, 13.9], [-1.66, 2.96, 15.55], [-1.66, 4.84, 15.67], [-0.0, 5.24, 16.59], [-3.32, 2.47, 16.64], [-0.0, 4.94, 18.72], [-3.32, 2.77, 18.77], [-1.66, 2.38, 19.69], [1.66, 5.43, 19.81], [-1.66, 2.96, 21.46], [-1.66, 4.84, 21.58], [-0.0, 5.24, 22.51], [-3.32, 2.47, 22.56], [0.04, 4.94, 24.62], [-3.29, 2.8, 24.68], [-1.62, 2.4, 25.59], [1.65, 5.45, 25.83], [-1.48, 3.05, 27.33], [-1.52, 4.93, 27.48], [0.07, 5.53, 28.66], [-3.29, 2.83, 28.26], [0.25, 2.25, 41.02], [-0.58, 4.72, 41.02], [1.91, 4.72, 41.02], [0.25, 5.95, 38.95], [-0.58, 1.02, 38.95], [-1.41, 3.49, 38.95], [0.25, 2.25, 36.89], [-0.58, 4.72, 36.89], [1.91, 4.72, 36.89], [0.25, 5.95, 34.83], [-0.58, 1.02, 34.83], [-1.41, 3.49, 34.83], [0.25, 2.25, 32.77], [-0.58, 4.72, 32.77], [1.91, 4.72, 32.77], [0.25, 5.95, 30.71], [-0.58, 1.02, 30.71], [-1.41, 3.49, 30.71], [-3.07, 4.72, 41.02], [-3.9, 7.19, 41.02], [-1.41, 7.19, 41.02], [-3.07, 8.42, 38.95], [-3.9, 3.49, 38.95], [-4.73, 5.95, 38.95], [-3.07, 4.72, 36.89], [-3.9, 7.19, 36.89], [-1.41, 7.19, 36.89], [-3.07, 8.42, 34.83], [-3.9, 3.49, 34.83], [-4.73, 5.95, 34.83], [-3.07, 4.72, 32.77], [-3.9, 7.19, 32.77], [-1.41, 7.19, 32.77], [-3.07, 8.42, 30.71], [-3.9, 3.49, 30.71], [-4.73, 5.95, 30.71]], "relaxed_positions_A": [[-3.33, 4.9, 6.98], [-3.33, 7.8, 7.01], [-1.67, 7.37, 7.85], [-1.67, 5.45, 7.99], [-1.67, 7.9, 9.66], [-4.99, 4.84, 9.78], [-3.33, 5.24, 10.69], [-3.33, 7.41, 10.73], [-3.32, 4.94, 12.8], [-3.32, 7.71, 12.85], [-1.66, 7.31, 13.78], [-1.66, 5.43, 13.9], [-1.66, 7.9, 15.55], [-4.98, 4.84, 15.67], [-3.32, 5.24, 16.59], [-3.32, 7.4, 16.64], [-3.32, 4.94, 18.72], [-3.32, 7.71, 18.77], [-1.66, 7.31, 19.69], [-1.66, 5.43, 19.81], [-1.66, 7.9, 21.46], [-4.98, 4.84, 21.58], [-3.32, 5.24, 22.51], [-3.32, 7.4, 22.56], [-3.34, 4.96, 24.64], [-3.35, 7.7, 24.66], [-1.67, 7.32, 25.55], [-1.64, 5.45, 25.67], [-1.73, 7.89, 27.32], [-5.09, 4.83, 27.49], [-3.35, 5.13, 28.22], [-3.33, 7.2, 28.36], [-3.33, 9.84, 6.98], [-0.01, 2.86, 7.01], [-4.99, 7.37, 7.85], [-4.99, 5.45, 7.99], [1.66, 2.97, 9.66], [1.66, 4.84, 9.78], [-0.0, 0.31, 10.69], [-0.0, 2.47, 10.73], [0.0, 0.0, 12.8], [0.0, 2.77, 12.85], [-4.98, 7.31, 13.78], [-4.98, 5.43, 13.9], [1.66, 2.96, 15.55], [1.66, 4.84, 15.67], [0.0, 0.31, 16.59], [0.0, 2.47, 16.64], [0.0, 0.0, 18.72], [0.0, 2.77, 18.77], [-4.98, 7.31, 19.69], [-4.98, 5.43, 19.81], [1.66, 2.96, 21.46], [1.66, 4.84, 21.58], [0.0, 0.31, 22.51], [0.0, 2.47, 22.56], [3.3, 4.93, 24.62], [0.0, 2.79, 24.66], [-5.0, 7.32, 25.6], [-5.03, 5.44, 25.71], [1.67, 3.0, 27.38], [1.66, 4.9, 27.54], [-0.06, 0.42, 28.47], [0.02, 2.52, 28.46], [-0.01, 4.9, 6.98], [-3.33, 2.86, 7.01], [-1.67, 2.43, 7.85], [1.65, 5.45, 7.99], [-1.67, 2.97, 9.66], [-1.67, 4.84, 9.78], [-0.0, 5.24, 10.69], [-3.33, 2.47, 10.73], [0.0, 4.94, 12.8], [-3.32, 2.77, 12.85], [-1.66, 2.38, 13.78], [1.66, 5.43, 13.9], [-1.66, 2.96, 15.55], [-1.66, 4.84, 15.67], [0.0, 5.24, 16.59], [-3.32, 2.47, 16.64], [0.0, 4.94, 18.72], [-3.32, 2.77, 18.77], [-1.66, 2.38, 19.69], [1.66, 5.43, 19.81], [-1.66, 2.96, 21.46], [-1.66, 4.84, 21.58], [0.0, 5.24, 22.51], [-3.32, 2.47, 22.56], [0.01, 4.94, 24.62], [-3.32, 2.8, 24.67], [-1.65, 2.39, 25.57], [1.66, 5.44, 25.74], [-1.58, 3.02, 27.32], [-1.6, 4.9, 27.46], [0.01, 5.42, 28.42], [-3.31, 2.75, 28.35], [0.27, 2.25, 41.1], [-0.56, 4.72, 41.1], [1.93, 4.72, 41.1], [0.27, 5.95, 39.04], [-0.56, 1.02, 39.04], [-1.39, 3.48, 39.04], [0.27, 2.25, 36.97], [-0.56, 4.72, 36.97], [1.93, 4.72, 36.97], [0.24, 5.96, 34.89], [-0.59, 1.01, 34.89], [-1.36, 3.46, 34.91], [0.25, 2.2, 32.81], [-0.58, 4.7, 32.83], [1.91, 4.74, 32.77], [0.11, 5.54, 30.39], [-0.52, 0.82, 30.53], [-1.47, 3.26, 30.94], [-3.05, 4.72, 41.1], [-3.88, 7.18, 41.1], [-1.39, 7.18, 41.1], [-3.05, 8.42, 39.04], [-3.88, 3.48, 39.04], [-4.72, 5.95, 39.04], [-3.05, 4.72, 36.97], [-3.88, 7.18, 36.97], [-1.39, 7.18, 36.97], [-3.07, 8.46, 34.91], [-3.89, 3.48, 34.89], [-4.71, 5.93, 34.93], [-3.07, 4.75, 32.87], [-3.87, 7.23, 32.96], [-1.35, 7.11, 32.82], [-3.02, 8.48, 30.98], [-3.94, 3.52, 30.85], [-4.63, 6.03, 30.89]], "largest_force_eV_per_A": 0.077}, "run_times": ["structure search with the learned potential PET-MAD and D3 (132 atoms): 262 s on 16 vCPUs (AMD EPYC).", "r²SCAN+rVV10 potentials and edges of a bulk crystal in our DFT code (8 atoms): 4 s on 16 vCPUs (AMD EPYC).", "HSE06 band edges of a bulk crystal in our DFT code (8 atoms): 5 s on 16 vCPUs (AMD EPYC).", "r²SCAN+rVV10 relaxation of a slab in our DFT code, 3 runs (36 to 132 atoms): 69 to 1,448 s each on 16 vCPUs (AMD EPYC, Intel Xeon).", "r²SCAN+rVV10 single point of a slab in our DFT code (132 atoms): 322 s on 60 vCPUs (Intel Xeon).", "r²SCAN+rVV10 single point of a slab in our DFT code, 2 runs (36 to 96 atoms): 84 to 375 s each on 16 vCPUs (Intel Xeon)."]}